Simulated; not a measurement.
{"property": "nucleation of a metal on a surface: a small cluster, flat against heaped", "metal": "Fe", "atoms": 6, "substrate": "monolayer WS₂", "series": ["Fe clusters on monolayer WS₂, by the number of atoms", "Clusters of 6 atoms on monolayer WS₂, by the metal", "Clusters of 6 Fe atoms, by the substrate"], "slab": "It's one free-standing layer. Its cell has 48 atoms.", "method": "Plane-wave PAW DFT, with a dipole correction, a 2×2 k-mesh and 0.03 eV of Gaussian smearing, from which the energies are extrapolated to none. r²SCAN+rVV10 (cutoff 510 eV) chose the structures. PBEsol (420 eV) and rev-vdW-DF2 (420 eV) relaxed those again wherever they give a value, with no wider search. Each of these has its own lattice constant. HSE06+D3(BJ) (420 eV) gives single points on r²SCAN+rVV10's structures. In the DFT code each final energy had a search for lower electronic states with collinear spins, which doesn't try every magnetic order. There is no spin–orbit, zero-point or thermal term, and no vibrations were calculated. The free atom is in each method's lowest state, which needn't be the real atom's.", "search": "The learned potentials PET-MAD-S v1.6.0 and PET-OMat-S v1.0.0 (with D3) and a third one relaxed 490 random, grown and altered starts, and any that split or came within 4.3 Å of its periodic image was dropped. r²SCAN+rVV10 at 450 eV on a 1×1 k-mesh shifted off Γ began to relax 21 of their low structures, and went on with 8, of which 3 had the full settings. A potential also chose some of the relaxations' steps, but every structure here ends on DFT's own forces (at most 0.06 eV/Å, or 0.08 in the other relaxed methods).", "definitions": "A cluster is heaped if an atom sits on top of others, or stands over 1.2 Å above one and clearly further from the slab, so an upright one counts. Any other is called flat, and can be tilted, puckered or even three-dimensional. Either may be a saddle. One under which a bond of the slab has parted counts apart, as reacted. Reactions, alloying and defects weren't searched for. But for their difference, the energies are of the lower of flat and heaped, and a positive binding is a gain.", "known_errors": "This method missed our own marks against measurements. In r²SCAN+rVV10, dimers' binding on metals had a median error of 47% (0.09 eV; always guessing the measured median gives 34%), too strong in 6 of 14, with the right sign in 10 of 11 changes over 0.1 eV. Lone atoms' binding, nearly all on metals, had a median error of 26% (0.53 eV; always guessing the measured median gives 15%), too strong in 21 of 26, with the right sign in 48 of 62 changes over 0.1 eV. Whether the flat cluster of six is the lower gave the observed wetting in 50 of 59 pairs, and wrongly said 'wets' in 9 and 'does not wet' in 0, while guessing that metals alone are wetted gets 50. No nitride, silica or passivated face was among these. A search of twice the effort from another seed, on 25 random pairs of this sort, ended over 0.1 eV lower for 8 of 129 structures and as much higher for 1 (by at most 1.2 eV, or 11% of that one's binding against free atoms). It found 6 forms that the first hadn't, and missed 3. With a denser mesh (and a metal one layer thicker) or a wider sheet, the binding per atom of 12 clusters of four against free atoms moved by at most 0.09 eV (2%). Heaped less flat moved by at most 0.11 eV (10% of its mean size), but for one case whose new search missed the lowest heap, by 2.0 eV.", "doubts": ["Some of these results are doubtful; see the notes after them."], "note": "Its flat form's atoms differ in height by 1.6 Å, so that form isn't a level layer.", "energies_eV": {"heaped less flat, for the whole cluster (positive if flat is lower)": {"r²SCAN+rVV10": -1.63, "PBEsol": -2.01, "HSE06+D3(BJ)": -0.92}, "binding per atom, against lone adatoms": {"r²SCAN+rVV10": 1.19, "PBEsol": 1.09, "rev-vdW-DF2": 1.17, "HSE06+D3(BJ)": 1.15}, "binding of the last atom, against a lone adatom": {"r²SCAN+rVV10": 2.02, "PBEsol": 2.07, "rev-vdW-DF2": 2.03}, "energy per atom over the bulk metal": {"r²SCAN+rVV10": 2.05, "PBEsol": 2.0, "rev-vdW-DF2": 1.91}, "binding per atom, against free atoms": {"r²SCAN+rVV10": 2.83, "PBEsol": 3.66, "rev-vdW-DF2": 3.13, "HSE06+D3(BJ)": 1.93}, "binding against two clusters, of 4 and 2 atoms": {"r²SCAN+rVV10": 3.11, "PBEsol": 2.43, "rev-vdW-DF2": 2.8, "HSE06+D3(BJ)": 2.86}, "binding against two clusters, of 3 and 3 atoms": {"r²SCAN+rVV10": 3.59, "PBEsol": 3.08, "rev-vdW-DF2": 3.36}}, "agreement_on_the_sign": {"heaped less flat, for the whole cluster (positive if flat is lower)": "all 3 methods agree", "binding per atom, against lone adatoms": "all 4 methods agree"}, "changes_of_form": ["In rev-vdW-DF2 the flat cluster became heaped."], "structures_in_r²SCAN+rVV10": {"surface_cell_ang": [[12.68, 0.0], [6.34, 10.98]], "flat": {"shape": "three-dimensional", "raised_atoms": 0, "distances_between_neighbours_ang": [2.29, 2.3, 2.36, 2.36, 2.36, 2.36, 2.42, 2.43, 2.44], "each_atom's_nearest_in_the_slab_ang": ["S 2.31", "S 2.44", "S 2.13, S 2.15, S 2.20", "S 2.68", "S 2.44", "S 2.38"], "heights_over_the_clean_slab's_highest_atom_but_H_ang": [2.3, 2.42, 1.08, 2.63, 2.27, 2.21], "largest_move_of_a_slab_atom_but_H_ang": 0.13, "bader_charge_e": 1.4, "atoms'_Hirshfeld_moments_muB": [3.1, 3.3, 1.9, 3.3, 3.3, 3.3], "moment_of_the_cell_muB": 18.0, "highest_filled_and_lowest_empty_level_on_the_mesh_from_the_vacuum_eV": [-4.08, -3.64], "binding_within_the_cluster_lifted_off_and_frozen_eV": 11.63, "binding_of_that_frozen_cluster_to_the_slab_eV": 3.75, "distance_to_its_periodic_image_ang": 7.6, "atoms_from_its_middle_ang": ["Fe 1.10 0.05 0.15", "Fe -0.13 2.13 0.27", "Fe -1.96 1.79 -1.07", "Fe -1.24 0.06 0.48", "Fe -0.03 -2.03 0.12", "Fe 2.26 -2.01 0.06"], "nearest_slab_atoms_ang": ["S -2.02 -0.09 -2.08", "S -0.35 2.81 -2.07", "S -3.65 2.79 -2.08", "S 1.16 0.03 -2.17", "S 2.73 -2.72 -2.17", "S -0.42 -2.72 -2.19", "W -2.00 1.82 -3.69"]}, "heaped": {"shape": "three-dimensional", "raised_atoms": 3, "distances_between_neighbours_ang": [2.3, 2.3, 2.34, 2.35, 2.36, 2.36, 2.38, 2.38, 2.43, 2.44, 2.49, 2.91, 2.97], "each_atom's_nearest_in_the_slab_ang": ["S 4.01", "S 2.42", "S 2.19, S 2.31, S 2.33", "S 2.19, S 2.30, S 2.32", "S 3.00, S 3.02", "S 4.00"], "heights_over_the_clean_slab's_highest_atom_but_H_ang": [3.75, 2.38, 1.33, 1.31, 2.54, 3.73], "largest_move_of_a_slab_atom_but_H_ang": 0.13, "bader_charge_e": 1.2, "atoms'_Hirshfeld_moments_muB": [3.3, 3.2, 2.4, 2.4, 3.3, 3.3], "moment_of_the_cell_muB": 18.0, "highest_filled_and_lowest_empty_level_on_the_mesh_from_the_vacuum_eV": [-4.04, -3.66], "binding_within_the_cluster_lifted_off_and_frozen_eV": 14.27, "binding_of_that_frozen_cluster_to_the_slab_eV": 2.74, "distance_to_its_periodic_image_ang": 9.8, "atoms_from_its_middle_ang": ["Fe -1.23 0.09 1.25", "Fe -0.01 1.47 -0.13", "Fe -1.47 -0.09 -1.18", "Fe 1.45 -0.09 -1.20", "Fe 0.00 -1.49 0.04", "Fe 1.26 0.10 1.22"], "nearest_slab_atoms_ang": ["S -0.01 0.91 -2.48", "S 1.58 -2.00 -2.47", "S -1.60 -2.00 -2.47", "S 3.18 0.79 -2.46", "S -3.20 0.79 -2.46", "W 1.58 -0.14 -4.07", "W -1.60 -0.14 -4.07"]}}, "states_in_HSE06+D3(BJ)": {"flat": {"moment_of_the_cell_muB": 18.0, "highest_filled_and_lowest_empty_level_on_the_mesh_from_the_vacuum_eV": [-4.08, -3.35]}, "heaped": {"moment_of_the_cell_muB": 18.0, "highest_filled_and_lowest_empty_level_on_the_mesh_from_the_vacuum_eV": [-4.0, -3.2]}, "clean slab": {"band_edges_from_the_vacuum_on_a_3x3_mesh_through_Gamma_eV": [-6.12, -3.79]}, "D3's_part_of_heaped_less_flat_which_can_jump_with_coordination_eV": 0.44}, "lone_adatom": {"binding_against_the_free_atom_eV": {"r²SCAN+rVV10": 1.65, "PBEsol": 2.57, "rev-vdW-DF2": 1.95, "HSE06+D3(BJ)": 0.78}, "in_r²SCAN+rVV10": {"each_atom's_nearest_in_the_slab_ang": ["S 2.14, S 2.14, S 2.14"], "heights_over_the_clean_slab's_highest_atom_but_H_ang": [1.01], "largest_move_of_a_slab_atom_but_H_ang": 0.14, "bader_charge_e": 0.66, "atoms'_Hirshfeld_moments_muB": [2.3], "moment_of_the_cell_muB": 2.0, "highest_filled_and_lowest_empty_level_on_the_mesh_from_the_vacuum_eV": [-4.63, -3.61]}}, "free_atom's_unpaired_electrons": {"r²SCAN+rVV10": 4.0, "PBEsol": 4.0, "rev-vdW-DF2": 4.0, "HSE06+D3(BJ)": 4.0}, "bulk_metal_cohesive_energy_eV": {"r²SCAN+rVV10": 4.88, "PBEsol": 5.66, "rev-vdW-DF2": 5.03}, "clean_slab_in_r²SCAN+rVV10": {"band_edges_from_the_vacuum_on_a_3x3_mesh_through_Gamma_eV": [-5.95, -3.98]}, "other_runs": "Those of the lone adatom, the clean slab and the other references are in this pair's record of two atoms, and each smaller cluster's in its own.", "notes_on_the_results": {"doubts": ["With 2 and 3 Fe a reacted structure lies lower in r²SCAN+rVV10, so the intact ones that the energies use are only metastable."]}, "run_times": ["relaxations with a learned potential, and not DFT, 5 runs (54 atoms): 1 to 26 s each on one shared H100.", "search for a cluster's structures on the learned potential PET-MAD-S v1.6.0 (54 atoms): 258 s on 8 vCPUs (Intel Xeon).", "search for a cluster's structures on the learned potential PET-OMat-S v1.0.0 (54 atoms): 389 s on 8 vCPUs (AMD EPYC).", "r²SCAN+rVV10 points of a first look at a cluster, in the DFT code, 10 runs (54 atoms): 71 to 389 s each on 8 vCPUs (AMD EPYC, AMD EPYC 9755, Intel Xeon).", "r²SCAN+rVV10 points of a first look at a cluster (first steps chosen on PET-MAD-S v1.6.0, corrected to them), in the DFT code, 6 runs (54 atoms): 129 to 448 s each on 8 vCPUs (AMD EPYC, AMD EPYC 9755, Intel Xeon).", "r²SCAN+rVV10 points of a first look at a cluster (first steps chosen on PET-OMat-S v1.0.0, corrected to them), in the DFT code, 5 runs (54 atoms): 68 to 194 s each on 8 vCPUs (AMD EPYC, AMD EPYC 9755, Intel Xeon).", "r²SCAN+rVV10 points that relax a cluster (first steps chosen on PET-OMat-S v1.0.0, corrected to them), in the DFT code, 3 runs (54 atoms): 121 to 770 s each on 8 vCPUs (AMD EPYC, Intel Xeon).", "r²SCAN+rVV10 points that relax a cluster, in the DFT code, 4 runs (54 atoms): 85 to 515 s each on 8 vCPUs (AMD EPYC).", "r²SCAN+rVV10 points that relax a cluster (first steps chosen on PET-MAD-S v1.6.0, corrected to them), in the DFT code (54 atoms): 874 s on 8 vCPUs (Intel Xeon).", "r²SCAN+rVV10 points that relax a cluster, with the search for lower states (first steps chosen on PET-MAD-S v1.6.0, corrected to them), in the DFT code (54 atoms): 1,054 s on 16 vCPUs (AMD EPYC).", "r²SCAN+rVV10 points that relax a cluster, with the search for lower states (first steps chosen on PET-OMat-S v1.0.0, corrected to them), in the DFT code (54 atoms): 685 s on 16 vCPUs (AMD EPYC).", "r²SCAN+rVV10 points that relax a cluster, with the search for lower states, in the DFT code (54 atoms): 824 s on 16 vCPUs (AMD EPYC).", "PBEsol points that relax a cluster, with the search for lower states (first steps chosen on PET-MAD-S v1.6.0, corrected to them), in the DFT code (54 atoms): 550 s on 16 vCPUs (AMD EPYC).", "rev-vdW-DF2 points that relax a cluster, with the search for lower states (first steps chosen on PET-MAD-S v1.6.0, corrected to them), in the DFT code (54 atoms): 619 s on 16 vCPUs (AMD EPYC).", "HSE06+D3(BJ) single point of a cluster on its slab, with the search for lower states, in the DFT code, 2 runs (54 atoms): 2,099 to 3,249 s each on 32 vCPUs (AMD EPYC).", "r²SCAN+rVV10 single points of a cluster lifted off its slab, with the search for lower states, in the DFT code, 2 runs (6 atoms): 530 to 1,238 s each on 8 vCPUs (AMD EPYC, Intel Xeon).", "PBEsol points that relax a cluster, with the search for lower states (first steps chosen on PET-OMat-S v1.0.0, corrected to them), in the DFT code (54 atoms): 533 s on 16 vCPUs (Intel Xeon).", "rev-vdW-DF2 points that relax a cluster, with the search for lower states (first steps chosen on PET-OMat-S v1.0.0, corrected to them), in the DFT code (54 atoms): 391 s on 16 vCPUs (AMD EPYC)."]}